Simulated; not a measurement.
{"material": "P4/mmm TiAl(001) on P6₃mc InN(10-10)", "family": "metals on semiconductors and insulators", "design": {"substrate": "InN", "film": "TiAl", "fit": 1}, "method": "One abrupt interface between two stoichiometric slabs in vacuum, at 0 K, with the film strained to the substrate. Indices are on the axes of each space group's standard setting. Each crystal was relaxed beforehand in r²SCAN+rVV10 in VASP. The learned potential PET-MAD ranked its faces and endings, and with D3 chose the arrangement, and but for magnetic metals and some other magnets set the film's thinning and inner displacements and each slab's far face, which DFT holds as they are. r²SCAN+rVV10 in our DFT code (PAW, 480 eV, dipole correction) relaxed up to 6 Å on each side of the interface, and the same atoms of each slab alone, for up to three pairs of endings. The values are those of the pair with the highest work of separation less the cost of its two cuts, which is the potential's less what the bare slabs gain in DFT. Band edges are those of the unstrained bulk crystals in HSE06, plus any spin–orbit shift from r²SCAN in VASP, lined up by the atoms' potentials in each slab's middle, and followed to the interface along any field there.", "check_against_measurements": {"summary": "The barriers were compared with published measurements on 249 pairs, whatever face was measured and with a pair's two barriers related by its measured gap, and were 0.45 eV off for electrons and 0.53 for holes (root mean square), with the largest misses on wide gaps. Their differences between two substrates under one metal beat predicting none, though for electrons only narrowly without the gaps of over 5 eV, but those between two metals on one substrate didn't: they were 0.44 eV off against 0.38, though 70% of those measured at 0.2 eV or more had the right sign. The works were compared with those of 62 pairs, mostly from liquid drops on ceramics or glass and then raised by 28% (the median by which the solid metals' calculated surface energies exceed their liquids' measured surface tensions), and were 0.76 J/m² too high on average, most of all on nitrides, SiC and diamond, and their differences were worse than predicting none (1.04 against 0.54 J/m²). The dipole is unchecked. Where two metals' barriers were calculated to differ by 0.65 eV or more, the measured difference was typically a third of that, so a ranking of metals is the calculation's, and may not hold in real contacts. The 25 electron barriers that were calculated at 0.6 eV or less, with 1.5 eV or more for holes, were 0.5 eV too low on average. About a fifth of the library was added after this comparison: most of its magnets, ordered alloys and semimetals, every crystal of over 24 atoms, and those with Pr, Nd or a noble gas. Eleven electron barriers with those metals, seven of them Cr's, were then 0.77 eV off, or 0.43 without Cr on BN, which was 2.2 eV too low. Three more were stopped unfinished.", "properties": {"electron barrier": {"bar": "missed, with an error in a change of substrate of 0.63 eV, against a bar of 0.40 and 1.31 for predicting no change", "least_change_taken_as_resolved": "0.65 eV"}, "hole barrier": {"bar": "missed, with an error in a change of substrate of 0.80 eV, against a bar of 0.40 and 1.71 for predicting no change", "least_change_taken_as_resolved": "0.8 eV"}}, "failed": {"a barrier's change between two metals on one substrate": "an error of 0.44 eV, against a bar of 0.40 and 0.38 for predicting no change", "work of separation": "an error in a change of 1.04 J/m², against a bar of 0.45 and 0.54 for predicting no change"}}, "known_limit": "Against measurements of liquid metals on crystals with a gap, this method's works of separation did worse than predicting no change. They are those of ideal, clean faces, and can be many times the measured ones, above all on diamond, SiC and nitrides.", "warnings": ["Nothing tests how far the two crystals would react in time, or whether this interface could be grown. Other faces, endings or oxygen contents can give very different values."], "caution": "Some of these results are doubtful; see the notes after them.", "substrate": {"formula": "InN", "space_group": "P6_3mc", "lattice_lengths_A": [3.54, 3.54, 5.723], "face": "(10-10)", "cells_in_the_ending": 1, "outer_planes_before_relaxing": "InN, InN at 1.0 Å", "on_the_relaxed_bare_face": "each element's outermost atom lies at a depth of 0.0 Å for N and 0.3 Å for In", "hse06_gap_eV": 0.68, "r2scan_rvv10_gap_without_spin_orbit_coupling_eV": 0.04, "spin_orbit_coupling_included": true, "bare_ionisation_energy_eV": 5.89, "bare_electron_affinity_eV": 5.21}, "film": {"formula": "TiAl", "space_group": "P4/mmm", "lattice_lengths_A": [2.806, 2.806, 4.061], "face": "(001)", "cells_in_the_ending": 1, "outer_planes_before_relaxing": "Ti, Al at 2.0 Å", "on_the_relaxed_bare_face": "each element's outermost atom lies at a depth of 0.0 Å for Ti and 1.9 Å for Al", "note": "The lattice lengths are the unstrained crystal's, and the bare levels the strained film's.", "bare_work_function_eV": 4.64}, "fit": "10 cells of TiAl(001) on 4 of InN(10-10), with [100] along [0001], in 81.0 Å² and 188 atoms; the film is strained by +2.0% and +0.9% in the plane and −1.6% along its normal", "values": {"electron_barrier_eV": -0.82, "hole_barrier_eV": 1.5, "work_of_separation_J_per_m2": 5.36, "shortest_distance_across_A": 1.96, "interface_dipole_eV": 0.25}, "standard_errors": {"electron_barrier_eV": 0.82, "hole_barrier_eV": 0.82, "interface_dipole_eV": 0.82}, "definitions": {"electron_barrier_eV": "The substrate's conduction edge less the Fermi level.", "hole_barrier_eV": "The Fermi level less the substrate's valence edge.", "work_of_separation_J_per_m2": "The energy to part the interface into two relaxed slabs, with the film still strained.", "shortest_distance_across_A": "The shortest distance between an atom of the substrate and one of the film.", "interface_dipole_eV": "How far joining raises the film's levels against the substrate's, from where a common vacuum level puts them.", "standard_errors": "Rough allowances for tied endings, a field in a slab, charge in r²SCAN's bands or a semimetal's gap on the k-mesh. They aren't statistical, and leave out the method's own error."}, "search": ["the learned potential PET-MAD, with D3's dispersion, relaxed 32 placings of 2 pairs of endings, and has a work of separation of 5.27 J/m² for this one", "InN ends, before relaxing and in one cell of its face, in InN, InN at 1.0 Å", "TiAl ends, before relaxing and in one cell of its face, in Ti, Al at 2.0 Å"], "other_endings": [], "bonding": "shortest distance across 1.96 Å (Ti–N, the film's atom first); contacts within 1.17 times their covalent radii and 0.7 Å of both atoms' shortest: Ti–N 21.0 per nm² at 1.96–2.14 Å, Al–N 4.9 per nm² at 2.02–2.06 Å", "structure": {"cell_A": [[0.0, 5.723, 0.0], [-14.162, 0.0, 0.0], [0.0, 0.0, 48.0]], "symbols": "In N In N In N In N In N In N In N In N In N In N In N In N In N In N In N In N In N In N In N In N In N In N In N In N In N In N In N In N In N In N In N In N In N In N In N In N In N In N In N In N In N In N In N In N In N In N In N In N In N In N In N In N In N In N In N In N In N In N In N In N In N In N In N In N Al Ti Al Ti Al Ti Al Ti Al Ti Al Ti Al Ti Al Ti Al Ti Al Ti Al Ti Al Ti Al Ti Al Ti Al Ti Al Ti Al Ti Al Ti Al Ti Al Ti Al Ti Al Ti Al Ti Al Ti Al Ti Al Ti Al Ti Al Ti Al Ti Al Ti", "substrate_atoms": 128, "positions_from_the_learned_potential_A": [[-8.85, 5.55, 7.16], [-8.85, 3.54, 6.87], [-10.62, 2.88, 7.8], [-10.62, 0.72, 7.89], [-7.08, 5.71, 9.99], [-7.08, 3.56, 9.92], [-8.85, 2.89, 10.94], [-8.85, 0.71, 10.95], [-8.85, 0.01, 12.99], [-8.85, 3.57, 12.99], [-10.62, 2.87, 14.02], [-10.62, 0.7, 14.02], [-7.08, 0.01, 16.06], [-7.08, 3.57, 16.06], [-8.85, 2.87, 17.08], [-8.85, 0.7, 17.08], [-8.85, 0.01, 19.13], [-8.85, 3.57, 19.13], [-10.62, 2.87, 20.15], [-10.62, 0.7, 20.15], [-7.08, 0.01, 22.19], [-7.08, 3.57, 22.19], [-8.85, 2.87, 23.21], [-8.85, 0.7, 23.21], [-8.86, 0.05, 25.28], [-8.9, 3.6, 25.29], [-10.64, 2.94, 26.37], [-10.61, 0.75, 26.4], [-6.98, 0.12, 28.39], [-6.96, 3.65, 28.17], [-8.62, 2.76, 29.18], [-7.26, 5.09, 31.44], [-5.31, 5.55, 7.16], [-5.31, 3.54, 6.87], [-7.08, 2.88, 7.8], [-7.08, 0.72, 7.89], [-3.54, 5.71, 9.99], [-3.54, 3.56, 9.92], [-5.31, 2.89, 10.94], [-5.31, 0.71, 10.95], [-5.31, 0.01, 12.99], [-5.31, 3.57, 12.99], [-7.08, 2.87, 14.02], [-7.08, 0.7, 14.02], [-3.54, 0.01, 16.06], [-3.54, 3.57, 16.06], [-5.31, 2.87, 17.08], [-5.31, 0.7, 17.08], [-5.31, 0.01, 19.13], [-5.31, 3.57, 19.13], [-7.08, 2.87, 20.15], [-7.08, 0.7, 20.15], [-3.54, 0.01, 22.19], [-3.54, 3.57, 22.19], [-5.31, 2.87, 23.21], [-5.31, 0.7, 23.21], [-5.32, 0.02, 25.25], [-5.29, 3.58, 25.23], [-7.07, 2.89, 26.18], [-7.08, 0.73, 26.29], [-3.52, 0.02, 28.36], [-3.48, 3.56, 28.24], [-5.22, 2.67, 29.18], [-4.39, 5.11, 31.39], [-1.77, 5.55, 7.16], [-1.77, 3.54, 6.87], [-3.54, 2.88, 7.8], [-3.54, 0.72, 7.89], [-0.0, 5.71, 9.99], [-0.0, 3.56, 9.92], [-1.77, 2.89, 10.94], [-1.77, 0.71, 10.95], [-1.77, 0.01, 12.99], [-1.77, 3.57, 12.99], [-3.54, 2.87, 14.02], [-3.54, 0.7, 14.02], [-0.0, 0.01, 16.06], [-0.0, 3.57, 16.06], [-1.77, 2.87, 17.08], [-1.77, 0.7, 17.08], [-1.77, 0.01, 19.13], [-1.77, 3.57, 19.13], [-3.54, 2.87, 20.15], [-3.54, 0.7, 20.15], [-0.0, 0.01, 22.19], [-0.0, 3.57, 22.19], [-1.77, 2.87, 23.21], [-1.77, 0.7, 23.21], [-1.79, 5.71, 25.23], [-1.77, 3.56, 25.23], [-3.54, 2.85, 26.2], [-3.55, 0.68, 26.28], [-0.06, 5.64, 28.32], [-0.1, 3.48, 28.21], [-1.79, 2.49, 29.2], [-1.47, 5.0, 31.3], [-12.39, 5.55, 7.16], [-12.39, 3.54, 6.87], [-0.0, 2.88, 7.8], [-0.0, 0.72, 7.89], [-10.62, 5.71, 9.99], [-10.62, 3.56, 9.92], [-12.39, 2.89, 10.94], [-12.39, 0.71, 10.95], [-12.39, 0.01, 12.99], [-12.39, 3.57, 12.99], [-14.16, 2.87, 14.02], [-14.16, 0.7, 14.02], [-10.62, 0.01, 16.06], [-10.62, 3.57, 16.06], [-12.39, 2.87, 17.08], [-12.39, 0.7, 17.08], [-12.39, 0.01, 19.13], [-12.39, 3.57, 19.13], [-14.16, 2.87, 20.15], [-14.16, 0.7, 20.15], [-10.62, 0.01, 22.19], [-10.62, 3.57, 22.19], [-12.39, 2.87, 23.21], [-12.39, 0.7, 23.21], [-12.36, 0.03, 25.27], [-12.37, 3.58, 25.28], [-0.01, 2.82, 26.16], [-0.01, 0.65, 26.27], [-10.39, 0.27, 28.52], [-10.76, 3.7, 28.58], [-12.7, 2.31, 29.15], [-12.61, 5.03, 31.3], [-10.0, 5.08, 41.13], [-11.42, 3.65, 39.25], [-10.0, 5.08, 37.26], [-11.42, 3.65, 35.33], [-10.06, 5.14, 33.34], [-10.95, 3.95, 30.5], [-7.17, 5.08, 41.13], [-8.58, 3.65, 39.25], [-7.17, 5.08, 37.26], [-8.62, 3.65, 35.24], [-7.21, 5.2, 33.48], [-8.55, 3.63, 31.78], [-4.34, 5.08, 41.13], [-5.75, 3.65, 39.25], [-4.34, 5.08, 37.26], [-5.75, 3.65, 35.26], [-4.32, 5.16, 33.43], [-5.82, 3.75, 31.7], [-1.5, 5.08, 41.13], [-2.92, 3.65, 39.25], [-1.5, 5.08, 37.26], [-2.89, 3.64, 35.25], [-1.45, 5.09, 33.35], [-2.97, 3.7, 31.51], [-12.83, 5.08, 41.13], [-0.09, 3.65, 39.25], [-12.83, 5.08, 37.26], [-0.06, 3.64, 35.24], [-12.76, 5.06, 33.33], [-14.09, 3.68, 31.37], [-10.0, 2.22, 41.13], [-11.42, 0.79, 39.25], [-10.0, 2.22, 37.26], [-11.44, 0.79, 35.26], [-10.08, 2.19, 33.34], [-11.51, 0.97, 31.31], [-7.17, 2.22, 41.13], [-8.58, 0.79, 39.25], [-7.17, 2.22, 37.26], [-8.6, 0.8, 35.36], [-7.17, 2.11, 33.4], [-8.78, 0.7, 31.15], [-4.34, 2.22, 41.13], [-5.75, 0.79, 39.25], [-4.34, 2.22, 37.26], [-5.74, 0.8, 35.34], [-4.33, 2.15, 33.34], [-5.85, 0.77, 31.21], [-1.5, 2.22, 41.13], [-2.92, 0.79, 39.25], [-1.5, 2.22, 37.26], [-2.9, 0.79, 35.3], [-1.47, 2.17, 33.29], [-2.9, 0.71, 31.25], [-12.83, 2.22, 41.13], [-0.09, 0.79, 39.25], [-12.83, 2.22, 37.26], [-0.1, 0.77, 35.3], [-12.85, 2.2, 33.34], [-0.03, 0.69, 31.25]], "relaxed_positions_A": [[-8.85, 5.55, 7.16], [-8.85, 3.54, 6.87], [-10.62, 2.88, 7.8], [-10.62, 0.72, 7.89], [-7.08, 5.71, 9.99], [-7.08, 3.56, 9.92], [-8.85, 2.89, 10.94], [-8.85, 0.71, 10.95], [-8.85, 0.01, 12.99], [-8.85, 3.57, 12.99], [-10.62, 2.87, 14.02], [-10.62, 0.7, 14.02], [-7.08, 0.01, 16.06], [-7.08, 3.57, 16.06], [-8.85, 2.87, 17.08], [-8.85, 0.7, 17.08], [-8.85, 0.01, 19.13], [-8.85, 3.57, 19.13], [-10.62, 2.87, 20.15], [-10.62, 0.7, 20.15], [-7.08, 0.01, 22.19], [-7.08, 3.57, 22.19], [-8.85, 2.87, 23.21], [-8.85, 0.7, 23.21], [-8.86, 0.05, 25.28], [-8.91, 3.6, 25.28], [-10.65, 2.94, 26.38], [-10.61, 0.75, 26.4], [-7.03, 0.11, 28.39], [-6.98, 3.67, 28.15], [-8.65, 2.8, 29.16], [-7.23, 5.06, 31.47], [-5.31, 5.55, 7.16], [-5.31, 3.54, 6.87], [-7.08, 2.88, 7.8], [-7.08, 0.72, 7.89], [-3.54, 5.71, 9.99], [-3.54, 3.56, 9.92], [-5.31, 2.89, 10.94], [-5.31, 0.71, 10.95], [-5.31, 0.01, 12.99], [-5.31, 3.57, 12.99], [-7.08, 2.87, 14.02], [-7.08, 0.7, 14.02], [-3.54, 0.01, 16.06], [-3.54, 3.57, 16.06], [-5.31, 2.87, 17.08], [-5.31, 0.7, 17.08], [-5.31, 0.01, 19.13], [-5.31, 3.57, 19.13], [-7.08, 2.87, 20.15], [-7.08, 0.7, 20.15], [-3.54, 0.01, 22.19], [-3.54, 3.57, 22.19], [-5.31, 2.87, 23.21], [-5.31, 0.7, 23.21], [-5.32, 0.02, 25.26], [-5.29, 3.59, 25.22], [-7.08, 2.9, 26.17], [-7.08, 0.74, 26.28], [-3.52, 0.02, 28.37], [-3.5, 3.58, 28.24], [-5.25, 2.68, 29.15], [-4.38, 5.1, 31.42], [-1.77, 5.55, 7.16], [-1.77, 3.54, 6.87], [-3.54, 2.88, 7.8], [-3.54, 0.72, 7.89], [-0.0, 5.71, 9.99], [-0.0, 3.56, 9.92], [-1.77, 2.89, 10.94], [-1.77, 0.71, 10.95], [-1.77, 0.01, 12.99], [-1.77, 3.57, 12.99], [-3.54, 2.87, 14.02], [-3.54, 0.7, 14.02], [0.0, 0.01, 16.06], [0.0, 3.57, 16.06], [-1.77, 2.87, 17.08], [-1.77, 0.7, 17.08], [-1.77, 0.01, 19.13], [-1.77, 3.57, 19.13], [-3.54, 2.87, 20.15], [-3.54, 0.7, 20.15], [0.0, 0.01, 22.19], [0.0, 3.57, 22.19], [-1.77, 2.87, 23.21], [-1.77, 0.7, 23.21], [-1.79, 5.72, 25.24], [-1.77, 3.56, 25.23], [-3.54, 2.87, 26.21], [-3.55, 0.69, 26.28], [-0.09, 5.64, 28.32], [-0.09, 3.48, 28.27], [-1.81, 2.47, 29.18], [-1.47, 5.03, 31.31], [-12.39, 5.55, 7.16], [-12.39, 3.54, 6.87], [0.0, 2.88, 7.8], [-0.0, 0.72, 7.89], [-10.62, 5.71, 9.99], [-10.62, 3.56, 9.92], [-12.39, 2.89, 10.94], [-12.39, 0.71, 10.95], [-12.39, 0.01, 12.99], [-12.39, 3.57, 12.99], [-14.16, 2.87, 14.02], [-14.16, 0.7, 14.02], [-10.62, 0.01, 16.06], [-10.62, 3.57, 16.06], [-12.39, 2.87, 17.08], [-12.39, 0.7, 17.08], [-12.39, 0.01, 19.13], [-12.39, 3.57, 19.13], [-14.16, 2.87, 20.15], [-14.16, 0.7, 20.15], [-10.62, 0.01, 22.19], [-10.62, 3.57, 22.19], [-12.39, 2.87, 23.21], [-12.39, 0.7, 23.21], [-12.36, 0.03, 25.29], [-12.37, 3.57, 25.28], [-0.01, 2.84, 26.2], [-0.01, 0.66, 26.26], [-10.41, 0.25, 28.52], [-10.82, 3.7, 28.56], [-12.68, 2.25, 29.15], [-12.62, 5.04, 31.28], [-10.0, 5.06, 41.17], [-11.41, 3.63, 39.3], [-10.0, 5.06, 37.3], [-11.43, 3.64, 35.34], [-10.03, 5.12, 33.34], [-10.96, 3.95, 30.49], [-7.17, 5.06, 41.17], [-8.58, 3.63, 39.3], [-7.17, 5.06, 37.3], [-8.61, 3.63, 35.26], [-7.2, 5.16, 33.49], [-8.53, 3.59, 31.75], [-4.33, 5.06, 41.17], [-5.75, 3.63, 39.3], [-4.33, 5.06, 37.3], [-5.73, 3.63, 35.26], [-4.31, 5.14, 33.45], [-5.78, 3.72, 31.7], [-1.5, 5.06, 41.17], [-2.92, 3.63, 39.3], [-1.5, 5.06, 37.3], [-2.87, 3.63, 35.25], [-1.44, 5.09, 33.36], [-2.93, 3.7, 31.51], [-12.83, 5.06, 41.17], [-0.09, 3.63, 39.3], [-12.83, 5.06, 37.3], [-0.05, 3.63, 35.25], [-12.76, 5.06, 33.31], [-14.1, 3.68, 31.3], [-10.0, 2.2, 41.17], [-11.41, 0.77, 39.3], [-10.0, 2.2, 37.3], [-11.44, 0.76, 35.25], [-10.06, 2.16, 33.35], [-11.46, 0.97, 31.34], [-7.17, 2.2, 41.17], [-8.58, 0.77, 39.3], [-7.17, 2.2, 37.3], [-8.61, 0.78, 35.38], [-7.16, 2.09, 33.41], [-8.75, 0.64, 31.05], [-4.33, 2.2, 41.17], [-5.75, 0.77, 39.3], [-4.33, 2.2, 37.3], [-5.74, 0.78, 35.34], [-4.31, 2.14, 33.36], [-5.84, 0.77, 31.23], [-1.5, 2.2, 41.17], [-2.92, 0.77, 39.3], [-1.5, 2.2, 37.3], [-2.9, 0.78, 35.31], [-1.46, 2.16, 33.3], [-2.9, 0.73, 31.28], [-12.83, 2.2, 41.17], [-0.09, 0.77, 39.3], [-12.83, 2.2, 37.3], [-0.1, 0.77, 35.3], [-12.86, 2.2, 33.33], [-0.01, 0.71, 31.24]], "largest_force_eV_per_A": 0.04}, "notes_on_the_results": {"warnings": ["r²SCAN all but closes InN's gap, so its edges are less sure.", "The Fermi level has reached r²SCAN's own conduction band, whose carriers hold it back, so the barriers are less sure. The edges are read just behind the relaxed atoms.", "A negative barrier's size isn't reliable, since the edges were corrected after the charge had settled, and the k-mesh misses the band's extremum. It means that there is little or no barrier, and that the other is about the gap.", "The joined cell has rearranged, moving an atom of N in InN by 3.0 Å, and another search could end elsewhere.", "The crystals have begun to react or mix, and the values include that. These atoms have lost at least half of their shortest bonds to their own crystal, and are bonded to the other: 4 In of InN (from N to Ti) and 4 N of InN (from In to Ti)."]}, "run_times": ["structure search with the learned potential PET-MAD and D3 (188 atoms): 443 s on 16 vCPUs (AMD EPYC).", "r²SCAN+rVV10 potentials and edges of a bulk crystal in our DFT code (4 atoms): 4 s on 16 vCPUs (AMD EPYC).", "HSE06 band edges of a bulk crystal in our DFT code (4 atoms): 6 s on 16 vCPUs (AMD EPYC).", "r²SCAN+rVV10 relaxation of a slab in our DFT code, 3 runs (60 to 188 atoms): 78 to 718 s each on 16 vCPUs (Intel Xeon).", "r²SCAN+rVV10 single point of a slab in our DFT code, 3 runs (60 to 188 atoms): 46 to 396 s each on 16 vCPUs (Intel Xeon)."]}